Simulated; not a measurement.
{"material": "Pa-3 MgSe₂(110) on P3m1 CuScS₂(11-20)", "family": "junctions of semiconductors and insulators", "design": {"substrate": "CuScS2", "film": "MgSe2", "fit": 1}, "method": "One abrupt interface between two stoichiometric slabs in vacuum, at 0 K, with the film strained to the substrate. Each crystal was relaxed beforehand in r²SCAN+rVV10 in VASP. The learned potential PET-MAD ranked its faces and endings, and with D3 chose the arrangement, and but for a ferromagnet set the film's thinning and inner displacements and each slab's far face, which DFT holds as they are. r²SCAN+rVV10 in our DFT code (PAW, 480 eV, dipole correction) relaxed up to 6 Å on each side of the interface, and the same atoms of each slab alone, for up to three pairs of endings. The values are those of the pair with the highest work of separation less what its two cuts cost in the potential. Band edges are those of the unstrained bulk crystals in HSE06, plus any spin–orbit shift from r²SCAN in VASP, lined up by the atoms' potentials in each slab's middle, and followed to the interface along any field there.", "check_against_measurements": {"summary": "The valence offsets were compared with published measurements on 103 pairs, whatever face was measured, and the conduction offsets on 40, many of them derived from measured gaps. They were 0.91 and 0.93 eV off (root mean square). Half of the valence offsets were within 0.38 eV, but 19 missed by over 1 eV, and the worst by 3.9 eV. Sorted afterwards, those with a face that is said to be made neutral by a partly filled plane, or with a warning of a field, did no better than predicting no change, and those with a gap of over 6 eV were about 1.2 eV off. The work and the dipole are unchecked. About a fifth of the library was added after this comparison: most of its magnets, ordered alloys and semimetals, every crystal of over 24 atoms, and those with Pr, Nd or a noble gas.", "properties": {"valence offset": {"bar": "missed, with a mean error in a change of 0.92 eV, against a bar of 0.35 and 1.76 for predicting no change", "least_change_taken_as_resolved": "0.95 eV"}, "conduction offset": {"bar": "missed, with a mean error in a change of 0.70 eV, against a bar of 0.35 and 1.42 for predicting no change", "least_change_taken_as_resolved": "0.95 eV"}}}, "warnings": ["Nothing tests whether the two crystals would react, or whether this interface could be grown. Other faces, endings or oxygen contents can give very different values."], "substrate": {"formula": "CuScS2", "space_group": "P3m1", "lattice_lengths_A": [3.725, 3.725, 5.982], "face": "(11-20)", "cells_in_the_ending": 1, "outer_planes_before_relaxing": "CuScS₂, CuScS₂ at 1.9 Å", "hse06_gap_eV": 1.85, "spin_orbit_coupling_included": true, "bare_ionisation_energy_eV": 5.46, "bare_electron_affinity_eV": 3.61}, "film": {"formula": "MgSe2", "space_group": "Pa-3", "lattice_lengths_A": [6.441, 6.441, 6.441], "face": "(110)", "cells_in_the_ending": 1, "outer_planes_before_relaxing": "Se, Mg₂Se₂ at 1.0 Å, Se at 1.9 Å, Se at 2.3 Å", "hse06_gap_eV": 2.67, "spin_orbit_coupling_included": true, "bare_ionisation_energy_eV": 6.08, "bare_electron_affinity_eV": 3.41}, "fit": "2 cells of MgSe₂(110) on 3 of CuScS₂(11-20), with [001] along [1-100], in 115.8 Å² and 240 atoms; the film is strained by +0.2% and −1.5% in the plane and +0.6% along its normal", "values": {"valence_offset_eV": -0.53, "conduction_offset_eV": 0.28, "work_of_separation_J_per_m2": 1.0, "shortest_distance_across_A": 2.48, "interface_dipole_eV": 0.09, "alignment": "straddling (type I), with the lower conduction edge in CuScS₂ and the higher valence edge in CuScS₂"}, "standard_errors": {}, "definitions": {"valence_offset_eV": "The film's valence edge less the substrate's.", "conduction_offset_eV": "The film's conduction edge less the substrate's.", "work_of_separation_J_per_m2": "The energy to part the interface into two relaxed slabs, with the film still strained.", "shortest_distance_across_A": "The shortest distance between an atom of the substrate and one of the film.", "interface_dipole_eV": "How far joining raises the film's levels against the substrate's, from where a common vacuum level puts them."}, "search": ["the learned potential PET-MAD, with D3's dispersion, relaxed 32 placings, and has a work of separation of 1.05 J/m² for this one", "CuScS₂ ends, before relaxing and in one cell of its face, in CuScS₂, CuScS₂ at 1.9 Å", "MgSe₂ ends, before relaxing and in one cell of its face, in Se, Mg₂Se₂ at 1.0 Å, Se at 1.9 Å, Se at 2.3 Å"], "other_endings": [], "bonding": "shortest distance across 2.48 Å (Mg–S, the film's atom first); contacts within 1.17 times their covalent radii and 0.7 Å of both atoms' shortest: Mg–S 4.3 per nm² at 2.48–2.69 Å, Se–Sc 5.2 per nm² at 2.65–2.96 Å, Se–Cu 0.9 per nm² at 2.81 Å, Mg–Cu 0.9 per nm² at 2.92 Å", "structure": {"cell_A": [[0.0, 6.451, 0.0], [-17.947, 0.0, 0.0], [0.0, 0.0, 53.76]], "symbols": "Cu Sc S S Cu Sc S S Cu Sc S S Cu Sc S S Cu Sc S S Cu Sc S S Cu Sc S S Cu Sc S S Cu Sc S S Cu Sc S S Cu Sc S S Cu Sc S S Cu Sc S S Cu Sc S S Cu Sc S S Cu Sc S S Cu Sc S S Cu Sc S S Cu Sc S S Cu Sc S S Cu Sc S S Cu Sc S S Cu Sc S S Cu Sc S S Cu Sc S S Cu Sc S S Cu Sc S S Cu Sc S S Cu Sc S S Cu Sc S S Cu Sc S S Cu Sc S S Cu Sc S S Cu Sc S S Cu Sc S S Cu Sc S S Se Mg Mg Se Se Se Se Mg Mg Se Se Se Se Mg Mg Se Se Se Se Mg Mg Se Se Se Se Mg Mg Se Se Se Se Mg Mg Se Se Se Se Mg Mg Se Se Se Se Mg Mg Se Se Se Se Mg Mg Se Se Se Se Mg Mg Se Se Se Se Mg Mg Se Se Se Se Mg Mg Se Se Se Se Mg Mg Se Se Se Se Mg Mg Se Se Se Se Mg Mg Se Se Se Se Mg Mg Se Se Se", "substrate_atoms": 144, "positions_from_the_learned_potential_A": [[-5.75, 3.69, 7.54], [-8.43, 1.04, 7.33], [-9.72, 3.06, 6.88], [-7.01, 5.47, 6.96], [-6.09, 6.39, 8.83], [-8.47, 4.26, 8.71], [-9.82, 6.4, 8.97], [-6.84, 2.17, 8.88], [-6.02, 3.25, 10.77], [-8.43, 1.07, 10.81], [-9.75, 3.23, 10.73], [-6.91, 5.38, 10.76], [-6.05, 0.0, 12.61], [-8.44, 4.3, 12.61], [-9.78, 0.0, 12.61], [-6.88, 2.15, 12.61], [-6.05, 3.23, 14.47], [-8.44, 1.08, 14.47], [-9.78, 3.23, 14.47], [-6.88, 5.38, 14.47], [-6.05, 0.0, 16.33], [-8.44, 4.3, 16.33], [-9.78, 0.0, 16.33], [-6.88, 2.15, 16.33], [-6.05, 3.23, 18.2], [-8.44, 1.08, 18.2], [-9.78, 3.23, 18.2], [-6.88, 5.38, 18.2], [-6.05, 0.0, 20.06], [-8.44, 4.3, 20.06], [-9.78, 0.0, 20.06], [-6.88, 2.15, 20.06], [-6.05, 3.23, 21.92], [-8.44, 1.08, 21.92], [-9.78, 3.23, 21.92], [-6.88, 5.38, 21.92], [-6.02, 0.01, 23.78], [-8.43, 4.32, 23.75], [-9.78, 0.01, 23.77], [-6.87, 2.15, 23.75], [-6.06, 3.12, 25.72], [-8.4, 1.14, 25.62], [-9.71, 3.29, 25.62], [-6.89, 5.32, 25.6], [-5.74, 0.44, 26.63], [-8.32, 4.3, 27.47], [-9.64, 0.16, 27.52], [-6.97, 2.09, 27.55], [-17.71, 3.69, 7.54], [-2.44, 1.04, 7.33], [-3.74, 3.06, 6.88], [-1.03, 5.47, 6.96], [-0.11, 6.39, 8.83], [-2.48, 4.26, 8.71], [-3.84, 6.4, 8.97], [-0.86, 2.17, 8.88], [-0.04, 3.25, 10.77], [-2.45, 1.07, 10.81], [-3.77, 3.23, 10.73], [-0.93, 5.38, 10.76], [-0.07, 0.0, 12.61], [-2.45, 4.3, 12.61], [-3.8, 0.0, 12.61], [-0.9, 2.15, 12.61], [-0.07, 3.23, 14.47], [-2.45, 1.08, 14.47], [-3.8, 3.23, 14.47], [-0.9, 5.38, 14.47], [-0.07, 0.0, 16.33], [-2.45, 4.3, 16.33], [-3.8, 0.0, 16.33], [-0.9, 2.15, 16.33], [-0.07, 3.23, 18.2], [-2.45, 1.08, 18.2], [-3.8, 3.23, 18.2], [-0.9, 5.38, 18.2], [-0.07, 0.0, 20.06], [-2.45, 4.3, 20.06], [-3.8, 0.0, 20.06], [-0.9, 2.15, 20.06], [-0.07, 3.23, 21.92], [-2.45, 1.08, 21.92], [-3.8, 3.23, 21.92], [-0.9, 5.38, 21.92], [-0.08, 6.42, 23.85], [-2.43, 4.28, 23.77], [-3.78, 6.43, 23.77], [-0.9, 2.13, 23.81], [-0.07, 3.1, 25.78], [-2.47, 1.02, 25.74], [-3.82, 3.17, 25.58], [-0.97, 5.3, 25.71], [-17.72, 0.27, 27.03], [-2.7, 4.22, 27.51], [-3.84, 0.0, 27.63], [-1.06, 2.06, 27.59], [-11.73, 3.69, 7.54], [-14.41, 1.04, 7.33], [-15.7, 3.06, 6.88], [-13.0, 5.47, 6.96], [-12.08, 6.39, 8.83], [-14.45, 4.26, 8.71], [-15.81, 6.4, 8.97], [-12.83, 2.17, 8.88], [-12.0, 3.25, 10.77], [-14.41, 1.07, 10.81], [-15.74, 3.23, 10.73], [-12.89, 5.38, 10.76], [-12.03, 0.0, 12.61], [-14.42, 4.3, 12.61], [-15.77, 0.0, 12.61], [-12.86, 2.15, 12.61], [-12.03, 3.23, 14.47], [-14.42, 1.08, 14.47], [-15.77, 3.23, 14.47], [-12.86, 5.38, 14.47], [-12.03, 0.0, 16.33], [-14.42, 4.3, 16.33], [-15.77, 0.0, 16.33], [-12.86, 2.15, 16.33], [-12.03, 3.23, 18.2], [-14.42, 1.08, 18.2], [-15.77, 3.23, 18.2], [-12.86, 5.38, 18.2], [-12.03, 0.0, 20.06], [-14.42, 4.3, 20.06], [-15.77, 0.0, 20.06], [-12.86, 2.15, 20.06], [-12.03, 3.23, 21.92], [-14.42, 1.08, 21.92], [-15.77, 3.23, 21.92], [-12.86, 5.38, 21.92], [-12.02, 0.0, 23.8], [-14.45, 4.31, 23.8], [-15.77, 0.01, 23.79], [-12.89, 2.15, 23.71], [-11.94, 3.21, 25.5], [-14.34, 1.11, 25.67], [-15.76, 3.25, 25.73], [-12.91, 5.31, 25.65], [-11.64, 0.34, 26.66], [-14.35, 4.16, 27.56], [-15.57, 0.12, 27.59], [-12.76, 2.14, 27.3], [-16.87, 1.74, 46.88], [-3.54, 3.89, 45.47], [-16.96, 3.95, 45.54], [-2.52, 1.47, 45.95], [-4.39, 6.4, 45.88], [-16.97, 0.17, 45.06], [-14.77, 3.23, 44.45], [-1.26, 0.79, 43.66], [-14.67, 0.64, 43.62], [-2.15, 4.73, 43.49], [-0.28, 3.28, 43.42], [-14.67, 4.65, 42.52], [-3.47, 1.43, 42.24], [-16.92, 3.97, 41.25], [-3.46, 3.97, 41.25], [-15.95, 1.43, 41.25], [-17.89, 0.07, 41.25], [-3.45, 0.05, 40.29], [-1.21, 3.28, 39.92], [-14.68, 0.75, 38.96], [-1.21, 0.75, 38.96], [-15.65, 4.66, 38.96], [-4.73, 3.29, 38.96], [-1.22, 4.67, 37.99], [-16.92, 1.45, 37.63], [-3.46, 3.97, 36.67], [-16.92, 3.97, 36.66], [-2.49, 1.43, 36.67], [-4.43, 0.07, 36.67], [-16.91, 0.05, 35.7], [-14.67, 3.28, 35.34], [-1.24, 0.78, 34.42], [-14.69, 0.73, 34.41], [-2.21, 4.7, 34.4], [-0.28, 3.31, 34.44], [-14.64, 4.66, 33.42], [-3.47, 1.56, 33.06], [-16.92, 3.98, 32.25], [-3.49, 4.11, 32.08], [-15.98, 1.43, 32.11], [-17.92, 0.09, 32.2], [-3.46, 0.21, 31.11], [-1.2, 3.51, 30.89], [-14.79, 0.6, 29.91], [-1.25, 1.02, 29.97], [-15.77, 4.39, 29.9], [-4.57, 3.5, 29.64], [-0.74, 5.05, 29.1], [-7.9, 1.74, 46.88], [-12.51, 3.89, 45.47], [-7.98, 3.95, 45.54], [-11.5, 1.47, 45.95], [-13.36, 6.4, 45.88], [-8.0, 0.17, 45.06], [-5.8, 3.23, 44.45], [-10.23, 0.79, 43.66], [-5.69, 0.64, 43.62], [-11.12, 4.73, 43.49], [-9.25, 3.28, 43.42], [-5.7, 4.65, 42.52], [-12.45, 1.43, 42.24], [-7.95, 3.97, 41.25], [-12.43, 3.97, 41.25], [-6.97, 1.43, 41.25], [-8.91, 0.07, 41.25], [-12.43, 0.05, 40.29], [-10.18, 3.28, 39.92], [-5.7, 0.75, 38.96], [-10.19, 0.75, 38.96], [-6.68, 4.66, 38.96], [-13.7, 3.29, 38.96], [-10.19, 4.67, 37.99], [-7.95, 1.45, 37.63], [-12.43, 3.97, 36.67], [-7.94, 3.97, 36.66], [-11.46, 1.43, 36.67], [-13.4, 0.07, 36.67], [-7.94, 0.05, 35.7], [-5.7, 3.28, 35.34], [-10.16, 0.73, 34.39], [-5.7, 0.77, 34.36], [-11.1, 4.63, 34.38], [-9.17, 3.25, 34.39], [-5.73, 4.68, 33.41], [-12.45, 1.31, 33.09], [-7.91, 3.87, 32.02], [-12.37, 3.84, 32.19], [-6.89, 1.38, 31.95], [-8.81, 6.41, 32.1], [-12.48, 6.35, 31.15], [-10.17, 2.91, 30.9], [-5.49, 0.94, 29.51], [-10.21, 0.45, 29.93], [-6.59, 4.84, 29.67], [-13.77, 3.14, 30.06], [-10.4, 4.39, 29.09]], "relaxed_positions_A": [[-5.75, 3.69, 7.54], [-8.43, 1.04, 7.33], [-9.72, 3.06, 6.88], [-7.01, 5.47, 6.96], [-6.09, 6.39, 8.83], [-8.47, 4.26, 8.71], [-9.82, 6.4, 8.97], [-6.84, 2.17, 8.88], [-6.02, 3.25, 10.77], [-8.43, 1.07, 10.81], [-9.75, 3.23, 10.73], [-6.91, 5.38, 10.76], [-6.05, 0.0, 12.61], [-8.44, 4.3, 12.61], [-9.78, 0.0, 12.61], [-6.88, 2.15, 12.61], [-6.05, 3.23, 14.47], [-8.44, 1.08, 14.47], [-9.78, 3.23, 14.47], [-6.88, 5.38, 14.47], [-6.05, 0.0, 16.33], [-8.44, 4.3, 16.33], [-9.78, 0.0, 16.33], [-6.88, 2.15, 16.33], [-6.05, 3.23, 18.2], [-8.44, 1.08, 18.2], [-9.78, 3.23, 18.2], [-6.88, 5.38, 18.2], [-6.05, 0.0, 20.06], [-8.44, 4.3, 20.06], [-9.78, 0.0, 20.06], [-6.88, 2.15, 20.06], [-6.05, 3.23, 21.92], [-8.44, 1.08, 21.92], [-9.78, 3.23, 21.92], [-6.88, 5.38, 21.92], [-6.02, 0.02, 23.78], [-8.43, 4.32, 23.73], [-9.78, 0.01, 23.77], [-6.86, 2.16, 23.76], [-6.05, 3.12, 25.75], [-8.39, 1.13, 25.6], [-9.72, 3.28, 25.62], [-6.88, 5.31, 25.6], [-5.74, 0.45, 26.63], [-8.32, 4.3, 27.44], [-9.64, 0.16, 27.51], [-6.97, 2.09, 27.56], [-17.71, 3.69, 7.54], [-2.44, 1.04, 7.33], [-3.74, 3.06, 6.88], [-1.03, 5.47, 6.96], [-0.11, 6.39, 8.83], [-2.48, 4.26, 8.71], [-3.84, 6.4, 8.97], [-0.86, 2.17, 8.88], [-0.04, 3.25, 10.77], [-2.45, 1.07, 10.81], [-3.77, 3.23, 10.73], [-0.93, 5.38, 10.76], [-0.07, 0.0, 12.61], [-2.45, 4.3, 12.61], [-3.8, 0.0, 12.61], [-0.9, 2.15, 12.61], [-0.07, 3.23, 14.47], [-2.45, 1.08, 14.47], [-3.8, 3.23, 14.47], [-0.9, 5.38, 14.47], [-0.07, 0.0, 16.33], [-2.45, 4.3, 16.33], [-3.8, 0.0, 16.33], [-0.9, 2.15, 16.33], [-0.07, 3.23, 18.2], [-2.45, 1.08, 18.2], [-3.8, 3.23, 18.2], [-0.9, 5.38, 18.2], [-0.07, 0.0, 20.06], [-2.45, 4.3, 20.06], [-3.8, 0.0, 20.06], [-0.9, 2.15, 20.06], [-0.07, 3.23, 21.92], [-2.45, 1.08, 21.92], [-3.8, 3.23, 21.92], [-0.9, 5.38, 21.92], [-0.08, 6.42, 23.84], [-2.43, 4.28, 23.75], [-3.78, 6.42, 23.78], [-0.9, 2.13, 23.82], [-0.08, 3.11, 25.8], [-2.46, 1.02, 25.72], [-3.83, 3.16, 25.58], [-0.96, 5.29, 25.71], [-17.72, 0.26, 27.04], [-2.67, 4.23, 27.48], [-3.84, 0.0, 27.63], [-1.06, 2.06, 27.59], [-11.73, 3.69, 7.54], [-14.41, 1.04, 7.33], [-15.7, 3.06, 6.88], [-13.0, 5.47, 6.96], [-12.08, 6.39, 8.83], [-14.45, 4.26, 8.71], [-15.81, 6.4, 8.97], [-12.83, 2.17, 8.88], [-12.0, 3.25, 10.77], [-14.41, 1.07, 10.81], [-15.74, 3.23, 10.73], [-12.89, 5.38, 10.76], [-12.03, 0.0, 12.61], [-14.42, 4.3, 12.61], [-15.77, 0.0, 12.61], [-12.86, 2.15, 12.61], [-12.03, 3.23, 14.47], [-14.42, 1.08, 14.47], [-15.77, 3.23, 14.47], [-12.86, 5.38, 14.47], [-12.03, 0.0, 16.33], [-14.42, 4.3, 16.33], [-15.77, 0.0, 16.33], [-12.86, 2.15, 16.33], [-12.03, 3.23, 18.2], [-14.42, 1.08, 18.2], [-15.77, 3.23, 18.2], [-12.86, 5.38, 18.2], [-12.03, 0.0, 20.06], [-14.42, 4.3, 20.06], [-15.77, 0.0, 20.06], [-12.86, 2.15, 20.06], [-12.03, 3.23, 21.92], [-14.42, 1.08, 21.92], [-15.77, 3.23, 21.92], [-12.86, 5.38, 21.92], [-12.03, -0.01, 23.8], [-14.43, 4.32, 23.77], [-15.77, 0.0, 23.8], [-12.88, 2.14, 23.71], [-11.95, 3.19, 25.52], [-14.33, 1.11, 25.66], [-15.77, 3.25, 25.72], [-12.89, 5.3, 25.66], [-11.66, 0.34, 26.7], [-14.34, 4.17, 27.53], [-15.57, 0.13, 27.6], [-12.78, 2.14, 27.32], [-16.87, 1.74, 46.92], [-3.54, 3.89, 45.51], [-16.96, 3.96, 45.59], [-2.53, 1.47, 45.99], [-4.39, 6.41, 45.92], [-16.98, 0.17, 45.1], [-14.78, 3.23, 44.49], [-1.26, 0.8, 43.7], [-14.67, 0.64, 43.66], [-2.15, 4.73, 43.53], [-0.28, 3.28, 43.46], [-14.68, 4.66, 42.56], [-3.48, 1.43, 42.28], [-16.92, 3.98, 41.29], [-3.46, 3.98, 41.29], [-15.95, 1.43, 41.29], [-17.89, 0.07, 41.29], [-3.46, 0.06, 40.33], [-1.21, 3.28, 39.96], [-14.68, 0.76, 39.0], [-1.22, 0.75, 39.0], [-15.65, 4.66, 39.0], [-4.74, 3.29, 39.0], [-1.22, 4.67, 38.03], [-16.93, 1.45, 37.67], [-3.46, 3.98, 36.71], [-16.92, 3.98, 36.7], [-2.49, 1.43, 36.71], [-4.43, 0.07, 36.71], [-16.92, 0.06, 35.74], [-14.67, 3.28, 35.38], [-1.24, 0.78, 34.44], [-14.69, 0.73, 34.43], [-2.21, 4.7, 34.43], [-0.28, 3.32, 34.48], [-14.65, 4.66, 33.46], [-3.47, 1.56, 33.08], [-16.94, 3.99, 32.26], [-3.49, 4.11, 32.09], [-15.97, 1.43, 32.14], [-17.93, 0.11, 32.2], [-3.47, 0.21, 31.13], [-1.21, 3.5, 30.89], [-14.78, 0.61, 29.91], [-1.26, 1.02, 29.94], [-15.78, 4.38, 29.9], [-4.57, 3.52, 29.64], [-0.72, 5.06, 29.1], [-7.9, 1.74, 46.92], [-12.52, 3.89, 45.51], [-7.99, 3.96, 45.59], [-11.5, 1.47, 45.99], [-13.37, 6.41, 45.92], [-8.0, 0.17, 45.1], [-5.8, 3.23, 44.49], [-10.24, 0.8, 43.7], [-5.7, 0.64, 43.66], [-11.13, 4.73, 43.53], [-9.25, 3.28, 43.46], [-5.7, 4.66, 42.56], [-12.45, 1.43, 42.28], [-7.95, 3.98, 41.29], [-12.43, 3.98, 41.29], [-6.98, 1.43, 41.29], [-8.92, 0.07, 41.29], [-12.43, 0.06, 40.33], [-10.19, 3.28, 39.96], [-5.71, 0.76, 39.0], [-10.19, 0.75, 39.0], [-6.68, 4.66, 39.0], [-13.71, 3.29, 39.0], [-10.19, 4.67, 38.03], [-7.95, 1.45, 37.67], [-12.44, 3.98, 36.71], [-7.95, 3.98, 36.7], [-11.46, 1.43, 36.71], [-13.41, 0.07, 36.71], [-7.94, 0.06, 35.74], [-5.7, 3.28, 35.38], [-10.17, 0.73, 34.41], [-5.7, 0.77, 34.37], [-11.11, 4.62, 34.41], [-9.17, 3.25, 34.42], [-5.73, 4.68, 33.44], [-12.46, 1.3, 33.11], [-7.91, 3.87, 32.02], [-12.37, 3.84, 32.2], [-6.9, 1.37, 31.96], [-8.82, 6.41, 32.12], [-12.47, 6.36, 31.17], [-10.17, 2.92, 30.91], [-5.5, 0.94, 29.49], [-10.2, 0.48, 29.91], [-6.59, 4.83, 29.67], [-13.76, 3.16, 30.07], [-10.4, 4.4, 29.09]], "largest_force_eV_per_A": 0.068}, "run_times": ["structure search with the learned potential PET-MAD and D3 (240 atoms): 306 s on 16 vCPUs (Intel Xeon).", "r²SCAN+rVV10 potentials and edges of a bulk crystal in our DFT code, 2 runs (4 to 12 atoms): 6 to 12 s each on 16 vCPUs (AMD EPYC, Intel Xeon).", "HSE06 band edges of a bulk crystal in our DFT code, 2 runs (4 to 12 atoms): 11 to 14 s each on 16 vCPUs (AMD EPYC, Intel Xeon).", "r²SCAN+rVV10 relaxation of a slab in our DFT code, 3 runs (96 to 240 atoms): 142 to 1,204 s each on 16 vCPUs (AMD EPYC).", "r²SCAN+rVV10 single point of a slab in our DFT code, 3 runs (96 to 240 atoms): 115 to 929 s each on 16 vCPUs (AMD EPYC, Intel Xeon)."]}